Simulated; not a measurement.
{"material": "amorphous Si₉₁Mg₉ oxynitride with 16% N", "family": "silicate, aluminate and oxynitride glasses", "design": {"Al": 0, "Mg": 9, "Sr": 0, "La": 0, "Y": 0, "Sc": 0, "Ta": 0, "Ti": 0, "nitrogen": 16}, "nominal_atomic_percent": {"Si": 32.87, "Mg": 3.25, "O": 53.66, "N": 10.22}, "method": "One small cell of this glass, which a learned potential quenched from the melt. r²SCAN in the DFT code relaxed the atoms without spin, in a cell whose volume the potential had set, and HSE06 was run on the result. A gap lies between a cell's highest filled and lowest empty levels at Γ, so tail and defect states count. The formation energy is from the elements' crystals and O₂ and N₂ molecules, with no correction. The quench is many orders of magnitude faster than any real melt's, and the glass has no hydrogen or pores, so a deposited film may be denser or lighter. This composition may crystallise, unmix or lose nitrogen when it is really melted.", "check_against_measurements": "None of these values has been checked against measurements.", "atoms_in_the_cell": {"Mg": 3, "N": 8, "O": 43, "Si": 26}, "shows_crystalline_order": false, "formation_energy_ev_per_atom": -2.57, "r2scan_gap_ev": 4.639, "hse06_gap_ev": 5.661, "relaxation": {"converged": true, "steps": 6, "energy_change_ev": -0.073, "largest_force_left_ev_per_angstrom": 0.036}, "structure_from_the_learned_potential": {"cubic_cell_side_angstrom": 10.284, "positions_angstrom": {"Mg": [[3.138, 7.248, 10.14], [4.388, 4.942, 9.04], [5.995, 3.278, 8.053]], "N": [[0.107, 5.641, 8.406], [1.362, 7.75, 4.215], [3.856, 8.645, 6.504], [6.531, 7.594, 2.073], [7.731, 10.266, 3.123], [8.087, 0.617, 8.68], [6.284, 2.801, 2.492], [1.201, 7.854, 6.973]], "O": [[1.667, 10.119, 5.765], [0.418, 5.025, 0.854], [4.842, 6.287, 0.297], [4.539, 3.23, 4.492], [9.431, 8.452, 8.612], [7.029, 2.164, 6.84], [1.715, 3.522, 9.557], [1.389, 7.792, 9.73], [1.4, 5.116, 3.471], [2.654, 1.51, 3.641], [3.333, 6.49, 8.278], [6.139, 7.71, 7.528], [2.756, 6.069, 5.705], [0.07, 5.707, 5.596], [3.921, 1.085, 5.907], [4.013, 7.749, 3.235], [5.987, 5.147, 7.851], [0.151, 0.566, 3.256], [7.981, 2.372, 0.666], [3.59, 1.848, 0.012], [6.429, 9.925, 6.468], [8.228, 8.996, 0.58], [9.542, 3.219, 9.231], [2.913, 0.527, 8.112], [7.126, 5.03, 1.309], [2.225, 6.819, 1.754], [7.26, 6.719, 9.631], [5.988, 7.803, 4.859], [5.448, 1.048, 8.506], [5.195, 0.774, 3.785], [2.802, 4.126, 1.468], [5.54, 5.48, 3.526], [7.144, 3.803, 4.826], [4.032, 3.146, 8.07], [9.936, 0.587, 10.171], [1.467, 1.804, 1.425], [6.047, 0.07, 1.391], [2.219, 9.529, 2.3], [9.089, 3.75, 6.608], [9.56, 9.324, 5.149], [5.826, 3.536, 9.982], [8.771, 1.623, 4.985], [8.222, 6.238, 7.082]], "Si": [[5.518, 7.132, 3.44], [5.867, 3.893, 3.803], [1.619, 0.75, 2.647], [6.417, 6.407, 0.729], [6.77, 0.703, 7.623], [0.779, 8.765, 5.535], [8.904, 1.809, 9.74], [7.186, 9.197, 1.804], [8.952, 9.656, 9.571], [1.397, 6.098, 4.777], [6.921, 6.42, 8.048], [2.453, 8.033, 2.914], [2.41, 2.79, 0.57], [9.101, 0.265, 4.122], [6.774, 3.459, 0.971], [4.035, 1.688, 4.43], [0.462, 7.445, 8.506], [6.356, 1.051, 2.692], [5.583, 8.521, 6.269], [8.074, 2.849, 5.739], [2.86, 7.219, 6.915], [1.679, 5.253, 1.887], [3.06, 10.19, 6.607], [9.527, 5.296, 6.927], [0.339, 4.41, 9.587], [3.928, 1.679, 8.704]]}}, "structure_relaxed_by_dft": {"cubic_cell_side_angstrom": 10.284, "positions_angstrom": {"Mg": [[3.174, 7.27, 10.137], [4.388, 4.959, 8.992], [5.957, 3.28, 8.02]], "N": [[0.105, 5.646, 8.399], [1.37, 7.755, 4.237], [3.86, 8.638, 6.497], [6.521, 7.592, 2.063], [7.749, 10.262, 3.096], [8.071, 0.616, 8.68], [6.241, 2.792, 2.469], [1.203, 7.852, 6.981]], "O": [[1.679, 10.121, 5.768], [0.426, 5.059, 0.848], [4.846, 6.275, 0.283], [4.561, 3.229, 4.51], [9.46, 8.46, 8.621], [7.027, 2.167, 6.821], [1.684, 3.499, 9.564], [1.401, 7.759, 9.749], [1.407, 5.122, 3.481], [2.679, 1.513, 3.653], [3.34, 6.517, 8.276], [6.136, 7.724, 7.563], [2.744, 6.044, 5.727], [0.054, 5.711, 5.586], [3.93, 1.093, 5.929], [4.026, 7.75, 3.271], [5.982, 5.147, 7.806], [0.175, 0.542, 3.272], [7.954, 2.34, 0.669], [3.583, 1.867, 0.001], [6.409, 9.93, 6.458], [8.201, 9.009, 0.555], [9.504, 3.243, 9.267], [2.917, 0.518, 8.12], [7.117, 5.011, 1.311], [2.249, 6.827, 1.769], [7.263, 6.665, 9.623], [6.009, 7.792, 4.873], [5.442, 1.093, 8.487], [5.228, 0.765, 3.812], [2.786, 4.134, 1.465], [5.537, 5.482, 3.535], [7.156, 3.798, 4.8], [3.992, 3.162, 8.045], [9.915, 0.591, 10.169], [1.483, 1.792, 1.443], [6.031, 0.056, 1.407], [2.26, 9.529, 2.329], [9.078, 3.756, 6.603], [9.56, 9.326, 5.169], [5.83, 3.534, 9.948], [8.776, 1.624, 4.964], [8.221, 6.247, 7.068]], "Si": [[5.532, 7.133, 3.45], [5.868, 3.893, 3.788], [1.646, 0.744, 2.67], [6.418, 6.386, 0.724], [6.756, 0.713, 7.614], [0.78, 8.775, 5.551], [8.889, 1.81, 9.745], [7.181, 9.193, 1.792], [8.949, 9.662, 9.556], [1.398, 6.1, 4.79], [6.924, 6.407, 8.039], [2.462, 8.03, 2.939], [2.397, 2.792, 0.571], [9.108, 0.251, 4.122], [6.76, 3.446, 0.949], [4.065, 1.686, 4.448], [0.479, 7.443, 8.522], [6.356, 1.048, 2.688], [5.59, 8.513, 6.279], [8.073, 2.848, 5.726], [2.858, 7.213, 6.909], [1.678, 5.271, 1.895], [3.07, 10.189, 6.61], [9.52, 5.302, 6.92], [0.325, 4.422, 9.59], [3.91, 1.699, 8.692]]}}, "run_times": ["a learned potential's quench at 7 K/ps in LAMMPS, 4 melts to a run, 4 runs (396 to 404 atoms): 5,007 to 5,083 s each on 4 vCPUs (AMD EPYC).", "a learned potential's quench of 6 small cells in LAMMPS (80 atoms): 309 s on 4 vCPUs (AMD EPYC).", "r²SCAN relaxation, 6 runs (78 to 80 atoms): 28 to 64 s each on 16 vCPUs (AMD EPYC, Intel Xeon).", "r²SCAN single point, 6 runs (78 to 80 atoms): 4 to 19 s each on 16 vCPUs (AMD EPYC, Intel Xeon).", "HSE06 single point, 6 runs (78 to 80 atoms): 11 to 39 s each on 16 vCPUs (AMD EPYC, Intel Xeon)."]}